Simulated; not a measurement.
{"formula": "Ra2TeSe", "space_group": "R-3m", "property": "band gap", "method": {"name": "HSE06, without phonons or spin–orbit coupling, but for the values that name the coupling", "program": "dft", "known_error": "In our tests on 150 semiconductors to which it gave 1 to 4 eV, HSE06 missed the measured gap by 0.3 eV on average, and was up to about 1 eV too narrow in ionic ones."}, "notes": ["The change that spin–orbit coupling makes to the gap is from HSE06 made self-consistent with it.", "In our tests on 16 gaps under 4 eV, HSE06 with the coupling was 0.2 eV narrower than measured on average, and it can be 1 eV narrower in an ionic crystal.", "Coordinates of k are in the reciprocal axes of the conventional cell.", "The remaining notes are on the crystal's structure and ground state.", "Nearly all the compounds of Ra from which the hull is built are copies of like elements' compounds, so a missing competing phase is likelier than usual."], "structure": {"cell": {"a": 4.95, "c": 24.321}, "sites": [["Ra", "6c", 0, 0, 0.2451], ["Te", "3a", 0, 0, 0], ["Se", "3b", 0, 0, 0.5]], "relaxed_in": "r²SCAN+rVV10", "starting_structure": "a guess, made by putting other elements into another crystal's structure, with its cell estimated from like compounds, by learned potentials and a fit to DFT's volumes"}, "values": {"band_gap_eV": 2.64, "gap_type": "indirect", "valence_top_at": "Γ", "conduction_bottom_at": "zone-boundary point k = (0, 0.5, 1)", "least_direct_gap_eV": 2.85, "least_direct_gap_at": "zone-boundary point k = (0, 0.5, 1)", "band_gap_with_spin_orbit_eV": 2.36, "least_direct_gap_with_spin_orbit_eV": 2.55}, "ground_state": {"method": "r²SCAN+rVV10", "program": "dft", "energy_above_hull_meV_per_atom": 11, "band_gap_eV": 2.21, "band_gap_with_spin_orbit_eV": 1.96, "magnetic_order": "none"}, "run_times": {"this_property": ["HSE06 single point with band energies, 2 runs (4 atoms): 6 s (25 k-points, bands at 1 k-point) and 25 s (64 k-points, bands at 2 k-points) on 16 vCPUs (Intel Xeon).", "HSE06+SOC single point with band energies (4 atoms, 25 k-points, bands at 1 k-point): 2.1 min on 32 vCPUs (Intel Xeon).", "Together these used 74 vCPU-minutes."]}}